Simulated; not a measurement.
{"series": "The ideal strength of LiNbO3-type crystals in shear on (0 0 0 1) along [2 -1 -1 0]", "what_changes": "the crystal", "about": "These values are gathered from the members' own records, and the series may have further members that aren't given here. A pair of members is compared in the methods that have both. The methods disagree on it if two put it in opposite orders, each by more than any stated margin, and it's otherwise too close to tell if one is within that margin. Signs are counted likewise. A percentage is null where the mean size is within the margin. Agreement between methods doesn't show that they're right.", "quantities": [{"quantity": "the peak stress, in GPa", "methods_and_checks": ["The ideal strength is the first peak of the true stress against the engineering strain, along a path that keeps the cell's periodicity and the symmetry that the load leaves. It is an upper bound for a crystal with no defects, and real ones usually fail far below it. Each functional followed its own path in VASP 6.6.1 (a patched build), but any value of HSE06's is an estimate from a single point. On the cases calculated so far, the main method missed its check against published measurements, most of them taken from abstracts or at second hand: a crystal's lowest limit in shear differed from the stress at an indenter's first pop-in by 38% (1.9 GPa) at the median of 22 crystals, and was the higher in 12, and the order was right in 83% of the pairs whose measurements differ by over 30%."], "members": [{"member": "LiNbO3-type LiNbO3", "r2SCAN": 7.16, "PBEsol": 6.94, "RPBE": 2.68, "HSE06": 6.1}, {"member": "LiNbO3-type LiTaO3", "r2SCAN": 9.67, "PBEsol": 9.23, "RPBE": 4.77, "HSE06": 8.59}], "agreement": {"margin": 0.2, "all methods": {"on_each_member's_sign": {"agree": 2, "disagree": 0}, "on_each_pair's_order": {"agree": 1, "disagree": 0}}, "PBEsol against r2SCAN": {"on_each_member's_sign": {"agree": 2, "disagree": 0}, "on_each_pair's_order": {"agree": 1, "disagree": 0}, "mean_difference": -0.33, "mean_absolute_difference_as_percent_of_the_mean_size": 3.9, "mean_absolute_difference_in_changes_between_members_as_percent_of_their_mean_size": 8.8}, "RPBE against r2SCAN": {"on_each_member's_sign": {"agree": 2, "disagree": 0}, "on_each_pair's_order": {"agree": 1, "disagree": 0}, "mean_difference": -4.69, "mean_absolute_difference_as_percent_of_the_mean_size": 55.7, "mean_absolute_difference_in_changes_between_members_as_percent_of_their_mean_size": 16.7}, "HSE06 against r2SCAN": {"on_each_member's_sign": {"agree": 2, "disagree": 0}, "on_each_pair's_order": {"agree": 1, "disagree": 0}, "mean_difference": -1.07, "mean_absolute_difference_as_percent_of_the_mean_size": 12.7, "mean_absolute_difference_in_changes_between_members_as_percent_of_their_mean_size": 0.8}}}, {"quantity": "the strain at the peak, in per cent", "methods_and_checks": ["The ideal strength is the first peak of the true stress against the engineering strain, along a path that keeps the cell's periodicity and the symmetry that the load leaves. It is an upper bound for a crystal with no defects, and real ones usually fail far below it. Each functional followed its own path in VASP 6.6.1 (a patched build), but any value of HSE06's is an estimate from a single point. On the cases calculated so far, the main method missed its check against published measurements, most of them taken from abstracts or at second hand: a crystal's lowest limit in shear differed from the stress at an indenter's first pop-in by 38% (1.9 GPa) at the median of 22 crystals, and was the higher in 12, and the order was right in 83% of the pairs whose measurements differ by over 30%."], "members": [{"member": "LiNbO3-type LiNbO3", "r2SCAN": 14.8, "PBEsol": 14.0, "RPBE": 10.5}, {"member": "LiNbO3-type LiTaO3", "r2SCAN": 14.0, "PBEsol": 14.0, "RPBE": 10.5}], "agreement": {"margin": 2.0, "all methods": {"on_each_member's_sign": {"agree": 2, "disagree": 0}, "on_each_pair's_order": {"agree": 0, "disagree": 0, "too_close_to_tell": 1}}, "PBEsol against r2SCAN": {"on_each_member's_sign": {"agree": 2, "disagree": 0}, "on_each_pair's_order": {"agree": 0, "disagree": 0, "too_close_to_tell": 1}, "mean_difference": -0.4, "mean_absolute_difference_as_percent_of_the_mean_size": 2.8, "mean_absolute_difference_in_changes_between_members_as_percent_of_their_mean_size": null}, "RPBE against r2SCAN": {"on_each_member's_sign": {"agree": 2, "disagree": 0}, "on_each_pair's_order": {"agree": 0, "disagree": 0, "too_close_to_tell": 1}, "mean_difference": -3.9, "mean_absolute_difference_as_percent_of_the_mean_size": 27.1, "mean_absolute_difference_in_changes_between_members_as_percent_of_their_mean_size": null}}}]}